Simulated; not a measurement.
{"material": "P4₁2₁2 TeO₂(101) on Pn-3m SiC₂N₄(100)", "family": "junctions of semiconductors and insulators", "design": {"substrate": "SiC2N4", "film": "TeO2", "fit": 1}, "method": "One abrupt interface between two stoichiometric slabs in vacuum, at 0 K, with the film strained to the substrate. Indices are on the axes of each space group's standard setting. Each crystal was relaxed beforehand in r²SCAN+rVV10 in VASP. The learned potential PET-MAD ranked its faces and endings, and with D3 chose the arrangement, and but for magnetic metals and some other magnets set the film's thinning and inner displacements and each slab's far face, which DFT holds as they are. r²SCAN+rVV10 in our DFT code (PAW, 480 eV, dipole correction) relaxed up to 6 Å on each side of the interface, and the same atoms of each slab alone, for up to three pairs of endings. The values are those of the pair with the highest work of separation less the cost of its two cuts, which is the potential's less what the bare slabs gain in DFT. That pair's bare substrate is then looked up in a table, made once beforehand, of the slabs that this library's calculations relaxed for the same cut of that face. The lowest in the same cell and on the same k-mesh is taken, unless one on another mesh, or in a smaller cell that tiles this one, is clearly lower. Any with more paired anions is passed over. The table's slab is run as it stands, in this cell and on this k-mesh, and here it's 0.49 J/m² lower than the search's own. So the work of separation, the substrate's bare levels and the dipole are that slab's. The bare film is the search's own, and may not be its lowest. The film is then joined to that slab again, as it is wherever under 0.5 J/m² of work is left. On that build the new cell ends 0.30 J/m² above the first, so the first is reported, with none of its values from that build. The field that carries the joined cell's band edges to the interface is still fitted with the search's own slab. Band edges are those of the unstrained bulk crystals in HSE06, plus any spin–orbit shift, lined up by the atoms' potentials in each slab's middle, and followed to the interface along any field there. The spin–orbit shifts of TeO₂ are from r²SCAN in VASP.", "check_against_measurements": {"summary": "The valence offsets were compared with published measurements on 103 pairs, whatever face was measured, and the conduction offsets on 40, many of them derived from measured gaps. They were 0.91 and 0.93 eV off (root mean square). Half of the valence offsets were within 0.38 eV, but 19 missed by over 1 eV, and the worst by 3.9 eV. Sorted afterwards, those with a face that is said to be made neutral by a partly filled plane, or with a warning of a field, did no better than predicting no change, and those with a gap of over 6 eV were about 1.2 eV off. The work and the dipole are unchecked. About a fifth of the library was added after this comparison: most of its magnets, ordered alloys and semimetals, every crystal of over 24 atoms, and those with Pr, Nd or a noble gas.", "properties": {"valence offset": {"bar": "missed, with a mean error in a change of 0.92 eV, against a bar of 0.35 and 1.76 for predicting no change", "least_change_taken_as_resolved": "0.95 eV"}, "conduction offset": {"bar": "missed, with a mean error in a change of 0.70 eV, against a bar of 0.35 and 1.42 for predicting no change", "least_change_taken_as_resolved": "0.95 eV"}}}, "warnings": ["Nothing tests how far the two crystals would react in time, or whether this interface could be grown. Other faces, endings or oxygen contents can give very different values."], "caution": "Some of these results are doubtful; see the notes after them.", "substrate": {"formula": "SiC2N4", "space_group": "Pn-3m", "lattice_lengths_A": [6.639, 6.639, 6.639], "face": "(100)", "cells_in_the_ending": 1, "outer_planes_before_relaxing": "N, C at 0.7 Å, N at 1.4 Å, Si at 2.4 Å (the cut goes through a plane of N₂, and leaves it partly filled, with N)", "on_the_relaxed_bare_face": "each element's outermost atom lies at a depth of 0.0 Å for N, 0.0 Å for C and 0.8 Å for Si", "hse06_gap_eV": 5.56, "r2scan_rvv10_gap_without_spin_orbit_coupling_eV": 4.79, "spin_orbit_coupling_included": false, "bare_ionisation_energy_eV": 7.43, "bare_electron_affinity_eV": 1.87}, "film": {"formula": "TeO2", "space_group": "P4_12_12", "lattice_lengths_A": [4.776, 4.776, 7.6], "face": "(101)", "cells_in_the_ending": 1, "outer_planes_before_relaxing": "TeO₂, TeO at 0.9 Å, O at 1.2 Å, TeO at 1.7 Å", "on_the_relaxed_bare_face": "each element's outermost atom lies at a depth of 0.0 Å for O and 0.1 Å for Te", "note": "The lattice lengths are the unstrained crystal's, and the bare levels the strained film's.", "hse06_gap_eV": 4.12, "r2scan_rvv10_gap_without_spin_orbit_coupling_eV": 3.46, "spin_orbit_coupling_included": true, "bare_ionisation_energy_eV": 6.94, "bare_electron_affinity_eV": 2.82}, "fit": "2 cells of TeO₂(101) on 2 of SiC₂N₄(100), with [10-1] along [011], in 88.2 Å² and 204 atoms; the film is strained by +4.6% and −1.7% in the plane and −0.5% along its normal", "values": {"valence_offset_eV": -0.25, "conduction_offset_eV": -1.69, "work_of_separation_J_per_m2": 0.46, "shortest_distance_across_A": 1.63, "interface_dipole_eV": -0.74, "alignment": "staggered (type II), with the lower conduction edge in TeO₂ and the higher valence edge in SiC₂N₄"}, "standard_errors": {}, "definitions": {"valence_offset_eV": "The film's valence edge less the substrate's.", "conduction_offset_eV": "The film's conduction edge less the substrate's.", "work_of_separation_J_per_m2": "The energy to part the interface into two relaxed slabs, with the film still strained.", "shortest_distance_across_A": "The shortest distance between an atom of the substrate and one of the film.", "interface_dipole_eV": "How far joining raises the film's levels against the substrate's, from where a common vacuum level puts them."}, "search": ["the learned potential PET-MAD, with D3's dispersion, relaxed 32 placings, and has a work of separation of 0.91 J/m² for this one, against its own bare slabs", "SiC₂N₄ ends, before relaxing and in one cell of its face, in N, C at 0.7 Å, N at 1.4 Å, Si at 2.4 Å (the cut goes through a plane of N₂, and leaves it partly filled, with N)", "TeO₂ ends, before relaxing and in one cell of its face, in TeO₂, TeO at 0.9 Å, O at 1.2 Å, TeO at 1.7 Å", "TeO₂ is chiral, and the search may have laid it in either hand"], "other_endings": [], "bonding": "shortest distance across 1.63 Å (O–Si, the film's atom first); contacts within 1.17 times their covalent radii and 0.7 Å of both atoms' shortest: O–Si 2.3 per nm² at 1.63–1.67 Å, Te–N 2.3 per nm² at 2.12–2.21 Å", "structure": {"cell_A": [[6.639, 6.639, 0.0], [-6.639, 6.639, 0.0], [0.0, 0.0, 51.84]], "symbols": "N C N Si N N C C N N Si N N C C N N Si N N C C N N Si N N C C N N Si N N C C N N Si N C N N C N Si N N C C N N Si N N C C N N Si N N C C N N Si N N C C N N Si N N C C N N Si N C N Te O O O Te O O Te O O O Te Te O O O Te O O Te O O O Te Te O O O Te O O Te O O O Te Te O O O Te O O Te O O O Te Te O O O Te O O Te O O O Te Te O O O Te O O Te O O O Te Te O O O Te O O Te O O O Te Te O O O Te O O Te O O O Te Te O O O Te O O Te O O O Te Te O O O Te O O Te O O O Te", "substrate_atoms": 84, "positions_from_the_learned_potential_A": [[-0.39, 6.99, 6.66], [-0.68, 7.79, 7.47], [-0.92, 8.73, 8.34], [-2.16, 9.02, 9.29], [-3.49, 8.05, 9.52], [-2.28, 10.46, 10.15], [-4.54, 7.9, 10.11], [-1.53, 11.42, 10.29], [1.06, 1.09, 10.67], [5.75, 5.76, 10.47], [-6.58, 6.68, 11.55], [-0.97, 7.61, 12.48], [0.97, 5.67, 12.48], [-1.66, 8.3, 13.17], [1.66, 4.98, 13.17], [-2.35, 8.99, 13.86], [2.35, 4.29, 13.86], [3.32, 3.32, 14.83], [2.35, 2.35, 15.8], [4.29, 4.29, 15.8], [1.66, 1.66, 16.49], [4.98, 4.98, 16.49], [0.97, 0.97, 17.18], [5.67, 5.67, 17.18], [0.0, 0.0, 18.15], [-0.97, 7.61, 19.11], [0.97, 5.67, 19.11], [-1.66, 8.3, 19.81], [1.66, 4.98, 19.81], [-2.35, 8.99, 20.5], [2.35, 4.29, 20.5], [3.39, 3.4, 21.46], [-4.09, 9.18, 22.65], [-2.18, 11.09, 22.26], [-4.91, 8.33, 22.92], [-1.2, 11.37, 22.88], [0.88, 0.88, 23.22], [-0.24, 11.65, 23.56], [-5.72, 6.14, 24.16], [1.4, 5.37, 24.74], [1.07, 4.21, 25.06], [0.78, 3.08, 25.32], [6.25, 6.99, 6.66], [-0.68, 1.15, 7.47], [-0.92, 2.09, 8.34], [-2.16, 2.38, 9.29], [3.15, 8.05, 9.52], [-2.28, 3.82, 10.15], [2.1, 7.9, 10.11], [-1.53, 4.78, 10.29], [1.06, 7.73, 10.67], [-0.89, 5.76, 10.47], [0.05, 6.68, 11.55], [5.67, 7.61, 12.48], [-5.67, 5.67, 12.48], [-1.66, 1.66, 13.17], [-4.98, 4.98, 13.17], [-2.35, 2.35, 13.86], [-4.29, 4.29, 13.86], [-3.32, 3.32, 14.83], [2.35, 8.99, 15.8], [-2.35, 4.29, 15.8], [1.66, 8.3, 16.49], [-1.66, 4.98, 16.49], [0.97, 7.61, 17.18], [-0.97, 5.67, 17.18], [0.0, 6.64, 18.15], [5.67, 7.61, 19.11], [-5.67, 5.67, 19.11], [-1.66, 1.66, 19.81], [-4.98, 4.98, 19.81], [-2.35, 2.35, 20.5], [-4.29, 4.29, 20.5], [-3.26, 3.38, 21.45], [2.4, 9.1, 22.47], [-2.12, 4.33, 22.26], [1.61, 8.52, 23.16], [-1.59, 5.17, 22.92], [0.82, 7.97, 23.88], [-1.06, 6.05, 23.56], [0.2, 6.55, 24.54], [-4.14, 5.51, 24.12], [-3.83, 4.48, 24.73], [-3.37, 3.58, 25.34], [5.12, 7.83, 45.12], [-3.9, 6.57, 45.08], [4.56, 6.0, 45.18], [2.16, 4.65, 44.58], [3.97, 4.13, 44.41], [-0.02, 0.88, 44.01], [0.53, 11.44, 43.67], [-2.91, 7.15, 43.61], [-3.44, 8.98, 43.57], [-4.65, 6.97, 42.34], [4.32, 4.74, 42.64], [0.27, 12.89, 42.39], [2.95, 5.59, 41.21], [1.06, 11.43, 41.06], [2.07, 3.95, 41.03], [0.42, 1.79, 40.54], [-4.35, 8.57, 40.2], [4.46, 5.47, 40.06], [-1.56, 9.45, 39.53], [-4.67, 4.92, 39.4], [-4.51, 6.8, 39.1], [0.03, 11.82, 38.53], [2.39, 2.78, 38.53], [-1.67, 10.98, 38.41], [1.06, 3.73, 37.17], [-0.8, 9.61, 37.03], [0.15, 2.08, 37.0], [5.18, 6.59, 36.49], [-6.23, 6.69, 36.17], [2.59, 3.59, 36.04], [-3.44, 7.57, 35.51], [0.09, 9.68, 35.38], [0.25, 11.56, 35.07], [-1.85, 9.94, 34.51], [0.51, 0.9, 34.5], [-3.55, 9.1, 34.39], [-0.82, 1.86, 33.14], [-2.68, 7.73, 33.0], [4.91, 6.84, 32.98], [3.3, 4.71, 32.47], [-1.47, 11.45, 32.15], [0.71, 1.71, 32.02], [-5.32, 5.69, 31.48], [-1.81, 7.81, 31.34], [-1.68, 9.67, 31.0], [-3.78, 7.99, 30.43], [5.38, 5.73, 30.53], [-5.49, 7.2, 30.38], [3.9, 6.58, 29.18], [-4.75, 5.83, 28.77], [3.17, 4.84, 29.34], [1.38, 3.49, 28.23], [-3.41, 9.71, 28.25], [5.43, 6.06, 28.07], [-0.03, 10.44, 26.96], [-3.82, 6.23, 27.21], [-4.06, 8.06, 27.08], [-6.08, 6.31, 25.83], [3.78, 4.0, 26.71], [-1.17, 11.81, 26.34], [1.8, 11.15, 45.12], [-0.58, 3.25, 45.08], [1.24, 9.32, 45.18], [-1.16, 7.97, 44.58], [0.65, 7.45, 44.41], [-3.34, 4.2, 44.01], [3.85, 8.12, 43.67], [0.41, 3.83, 43.61], [-0.12, 5.66, 43.57], [-1.33, 3.65, 42.34], [1.0, 8.06, 42.64], [3.59, 9.57, 42.39], [-0.37, 8.91, 41.21], [4.38, 8.11, 41.06], [-1.25, 7.27, 41.03], [-2.9, 5.11, 40.54], [-1.03, 5.25, 40.2], [1.15, 8.79, 40.06], [1.76, 6.13, 39.53], [-1.35, 1.6, 39.4], [-1.19, 3.48, 39.1], [3.35, 8.5, 38.53], [-0.93, 6.1, 38.53], [1.65, 7.66, 38.41], [-2.26, 7.05, 37.17], [2.52, 6.29, 37.03], [-3.17, 5.4, 37.0], [1.86, 9.91, 36.49], [-2.91, 3.37, 36.17], [-0.73, 6.91, 36.04], [-0.12, 4.25, 35.51], [3.41, 6.36, 35.38], [3.57, 8.24, 35.07], [1.47, 6.62, 34.51], [-2.81, 4.22, 34.5], [-0.23, 5.78, 34.39], [-4.14, 5.17, 33.14], [0.64, 4.41, 33.0], [1.59, 10.16, 32.98], [-0.02, 8.03, 32.47], [1.85, 8.13, 32.15], [-2.61, 5.03, 32.02], [-2.0, 2.37, 31.48], [1.5, 4.51, 31.32], [1.63, 6.38, 31.03], [-0.45, 4.79, 30.42], [1.9, 8.97, 30.44], [-2.06, 3.78, 30.23], [0.73, 9.8, 28.87], [-1.18, 2.43, 29.04], [-0.16, 8.18, 28.58], [-2.1, 6.42, 28.23], [-0.26, 6.1, 27.77], [2.39, 9.62, 27.86], [2.68, 6.84, 27.64], [-0.21, 2.54, 27.24], [-0.99, 4.32, 27.11], [4.65, 8.25, 26.42], [-0.47, 6.92, 26.02], [2.79, 8.4, 26.36]], "relaxed_positions_A": [[-0.39, 6.99, 6.66], [-0.68, 7.79, 7.47], [-0.92, 8.73, 8.34], [-2.16, 9.02, 9.29], [-3.49, 8.05, 9.52], [-2.28, 10.46, 10.15], [-4.54, 7.9, 10.11], [-1.53, 11.42, 10.29], [1.06, 1.09, 10.67], [5.75, 5.76, 10.47], [-6.58, 6.68, 11.55], [-0.97, 7.61, 12.48], [0.97, 5.67, 12.48], [-1.66, 8.3, 13.17], [1.66, 4.98, 13.17], [-2.35, 8.99, 13.86], [2.35, 4.29, 13.86], [3.32, 3.32, 14.83], [2.35, 2.35, 15.8], [4.29, 4.29, 15.8], [1.66, 1.66, 16.49], [4.98, 4.98, 16.49], [0.97, 0.97, 17.18], [5.67, 5.67, 17.18], [0.0, 0.0, 18.15], [-0.97, 7.61, 19.11], [0.97, 5.67, 19.11], [-1.66, 8.3, 19.81], [1.66, 4.98, 19.81], [-2.35, 8.99, 20.5], [2.35, 4.29, 20.5], [3.44, 3.44, 21.45], [-4.05, 9.3, 22.67], [-2.13, 11.19, 22.14], [-4.9, 8.5, 22.96], [-1.24, 11.56, 22.84], [0.85, 1.1, 23.28], [-0.36, 11.93, 23.59], [-5.76, 6.3, 24.17], [1.51, 5.54, 24.85], [1.27, 4.36, 25.15], [1.05, 3.21, 25.43], [6.25, 6.99, 6.66], [-0.68, 1.15, 7.47], [-0.92, 2.09, 8.34], [-2.16, 2.38, 9.29], [3.15, 8.05, 9.52], [-2.28, 3.82, 10.15], [2.1, 7.9, 10.11], [-1.53, 4.78, 10.29], [1.06, 7.73, 10.67], [-0.89, 5.76, 10.47], [0.05, 6.68, 11.55], [5.67, 7.61, 12.48], [-5.67, 5.67, 12.48], [-1.66, 1.66, 13.17], [-4.98, 4.98, 13.17], [-2.35, 2.35, 13.86], [-4.29, 4.29, 13.86], [-3.32, 3.32, 14.83], [2.35, 8.99, 15.8], [-2.35, 4.29, 15.8], [1.66, 8.3, 16.49], [-1.66, 4.98, 16.49], [0.97, 7.61, 17.18], [-0.97, 5.67, 17.18], [0.0, 6.64, 18.15], [5.67, 7.61, 19.11], [-5.67, 5.67, 19.11], [-1.66, 1.66, 19.81], [-4.98, 4.98, 19.81], [-2.35, 2.35, 20.5], [-4.29, 4.29, 20.5], [-3.22, 3.42, 21.46], [2.52, 9.16, 22.59], [-2.08, 4.41, 22.21], [1.66, 8.58, 23.19], [-1.56, 5.2, 22.95], [0.79, 8.05, 23.85], [-1.05, 6.01, 23.69], [0.23, 6.63, 24.6], [-4.27, 5.53, 23.91], [-3.82, 4.68, 24.69], [-3.26, 3.96, 25.46], [5.31, 8.02, 45.15], [-3.72, 6.76, 45.11], [4.74, 6.19, 45.21], [2.34, 4.84, 44.61], [4.15, 4.32, 44.43], [0.17, 1.07, 44.03], [0.71, 11.63, 43.69], [-2.72, 7.34, 43.63], [-3.26, 9.17, 43.59], [-4.47, 7.16, 42.37], [4.5, 4.93, 42.66], [0.45, 13.08, 42.42], [3.13, 5.78, 41.24], [1.25, 11.62, 41.08], [2.26, 4.14, 41.05], [0.6, 1.98, 40.57], [-4.17, 8.76, 40.22], [4.65, 5.66, 40.09], [-1.38, 9.64, 39.56], [-4.49, 5.11, 39.43], [-4.33, 7.0, 39.12], [0.21, 12.01, 38.56], [2.57, 2.97, 38.55], [-1.49, 11.17, 38.44], [1.24, 3.93, 37.19], [-0.61, 9.8, 37.05], [0.33, 2.27, 37.03], [5.36, 6.78, 36.52], [-6.05, 6.88, 36.2], [2.77, 3.78, 36.07], [-3.26, 7.76, 35.53], [0.27, 9.87, 35.4], [0.43, 11.75, 35.1], [-1.66, 10.13, 34.53], [0.69, 1.09, 34.53], [-3.37, 9.29, 34.41], [-0.64, 2.05, 33.17], [-2.49, 7.92, 33.03], [5.09, 7.03, 33.0], [3.48, 4.9, 32.5], [-1.29, 11.64, 32.17], [0.89, 1.9, 32.04], [-5.14, 5.88, 31.51], [-1.61, 8.01, 31.38], [-1.49, 9.86, 31.02], [-3.6, 8.17, 30.47], [5.54, 5.89, 30.55], [-5.31, 7.38, 30.41], [4.08, 6.81, 29.2], [-4.49, 6.02, 28.8], [3.29, 5.1, 29.35], [1.57, 3.54, 28.42], [-3.2, 9.91, 28.34], [5.58, 6.3, 28.07], [0.06, 10.65, 27.03], [-3.46, 6.42, 27.31], [-3.71, 8.25, 27.17], [-6.03, 6.45, 25.78], [3.87, 4.21, 26.78], [-1.08, 11.99, 26.38], [1.99, 11.34, 45.15], [-0.4, 3.44, 45.11], [1.42, 9.51, 45.21], [-0.98, 8.16, 44.61], [0.83, 7.64, 44.43], [-3.15, 4.39, 44.03], [4.03, 8.31, 43.69], [0.6, 4.02, 43.63], [0.06, 5.85, 43.59], [-1.15, 3.84, 42.37], [1.18, 8.25, 42.66], [3.77, 9.76, 42.42], [-0.19, 9.1, 41.24], [4.57, 8.3, 41.08], [-1.06, 7.46, 41.05], [-2.72, 5.3, 40.57], [-0.85, 5.44, 40.22], [1.33, 8.98, 40.09], [1.94, 6.32, 39.56], [-1.17, 1.79, 39.43], [-1.01, 3.68, 39.12], [3.53, 8.69, 38.56], [-0.75, 6.29, 38.55], [1.83, 7.85, 38.44], [-2.08, 7.24, 37.19], [2.71, 6.48, 37.05], [-2.99, 5.59, 37.03], [2.04, 10.1, 36.52], [-2.73, 3.56, 36.2], [-0.55, 7.1, 36.07], [0.06, 4.44, 35.53], [3.59, 6.55, 35.4], [3.75, 8.44, 35.1], [1.65, 6.81, 34.53], [-2.63, 4.41, 34.53], [-0.05, 5.97, 34.41], [-3.96, 5.37, 33.17], [0.83, 4.6, 33.03], [1.77, 10.35, 33.0], [0.16, 8.22, 32.5], [2.03, 8.32, 32.17], [-2.43, 5.22, 32.04], [-1.82, 2.56, 31.51], [1.68, 4.71, 31.36], [1.8, 6.58, 31.06], [-0.25, 4.96, 30.41], [2.07, 9.15, 30.47], [-1.87, 3.98, 30.27], [0.91, 9.99, 28.9], [-1.01, 2.62, 29.06], [0.09, 8.36, 28.59], [-1.81, 6.57, 28.41], [0.0, 6.28, 27.84], [2.57, 9.83, 27.91], [2.94, 7.13, 27.61], [0.01, 2.7, 27.31], [-0.69, 4.52, 27.2], [4.85, 8.6, 26.38], [-0.36, 7.05, 26.1], [3.0, 8.71, 26.34]], "largest_force_eV_per_A": 0.175}, "notes_on_the_results": {"warnings": ["SiC₂N₄'s bare levels, and so the dipole, are those of its partly filled plane, and may be far from a real surface's. So may the line-up, where the crystals hardly bond.", "The slab of TeO₂ carries a field, by which its levels are put 0.18 eV higher at the interface than in its middle. The values are less sure for that.", "The joined cell has rearranged, moving an atom of N in SiC₂N₄ by 2.4 Å, and another search could end elsewhere.", "The crystals have begun to react or mix, and the values include that. These atoms have lost at least half of their shortest bonds to their own crystal, and are bonded to the other: 1 O of TeO₂ (from Te to Si).", "Alone, the slab of SiC₂N₄ has rearranged, moving an atom of N by 3.6 Å. Its bare levels are that slab's, and the work is measured against it.", "The comparison with measurements had each search's own bare slabs and joined cell, so it doesn't test a work that is found this way."]}, "run_times": ["structure search with the learned potential PET-MAD and D3 (204 atoms): 1,028 s on 16 vCPUs (AMD EPYC).", "r²SCAN+rVV10 potentials and edges of a bulk crystal in our DFT code, 2 runs (12 to 14 atoms): 5 s each on 16 vCPUs (AMD EPYC).", "HSE06 band edges of a bulk crystal in our DFT code, 2 runs (12 to 14 atoms): 7 to 10 s each on 16 vCPUs (AMD EPYC).", "r²SCAN+rVV10 relaxation of a slab in our DFT code, 4 runs (84 to 204 atoms): 77 to 1,310 s each on 16 vCPUs (AMD EPYC, Intel Xeon).", "r²SCAN+rVV10 single point of a slab in our DFT code, 3 runs (84 to 204 atoms): 37 to 90 s each on 16 vCPUs (AMD EPYC, Intel Xeon).", "r²SCAN+rVV10 single point of the table's slab in our DFT code (84 atoms): 33 s on 16 vCPUs (Intel Xeon).", "r²SCAN+rVV10 single point of a slab in our DFT code, 2 runs (204 atoms): 151 to 169 s each on 16 vCPUs (Intel Xeon).", "r²SCAN+rVV10 single point of a slab in our DFT code, 2 runs (84 to 120 atoms): 55 to 193 s each on 8 vCPUs (Intel Xeon).", "potentials and band edges of a bulk crystal in our DFT code, in r²SCAN+rVV10, 2 runs (12 to 14 atoms): 3 to 4 s each on 16 vCPUs (AMD EPYC).", "search of a film's placings with the learned potential PET-MAD and D3 (204 atoms): 197 s on 16 vCPUs (AMD EPYC).", "r²SCAN+rVV10 relaxation of a slab in our DFT code (204 atoms): 222 s on 16 vCPUs (AMD EPYC).", "HSE06 band edges of SiC₂N₄, at listed points and over the zone, in our DFT code (14 atoms): 13 s on 16 vCPUs (AMD EPYC).", "HSE06 band edges of TeO₂, at listed points and over the zone, in our DFT code (12 atoms): 17 s on 16 vCPUs (AMD EPYC)."]}